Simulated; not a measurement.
{"material": "ZrO2 with Ge on 12.5% of the cation sites, as a (111) film at +2% biaxial strain", "wanted": "its polar phase's reversal", "method": "Plane-wave PAW r²SCAN+rVV10 relaxations, in a cell of 96 sites, from starts that the learned potential PET-MAD proposed.", "no_result": "No stress-free polar phase was found for this composition, so there was no plane from which to strain a film.", "run_times": ["one phase's search with PET-MAD, and its r²SCAN+rVV10 relaxations, 5 runs (96 atoms): 209 to 583 s each on 4 vCPUs (AMD EPYC).", "one phase's search with PET-MAD, and its r²SCAN+rVV10 relaxations, 5 runs (96 atoms): 208 to 517 s each on 8 vCPUs (AMD EPYC)."]}